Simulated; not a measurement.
{"formula": "BaAgSn2", "space_group": "Cmcm", "property": "Bader charges", "method": {"name": "r²SCAN, with Bader's analysis of the density", "program": "our DFT code", "known_error": "In our tests on over 100 crystals, our DFT code's and VASP's mean charges of an element differed by 0.01 e in the median, and by about 0.3 e at most, in perchlorates, where our DFT code's match a calculation with all the electrons."}, "notes": ["Sites are numbered by element in the order of the structure's list, and are given only where an element's atoms differ by 0.05 e or more.", "A Bader charge is not an oxidation state: in a salt it's usually smaller, and in an alloy it also counts how the atoms share the space.", "Our own script averages the atoms' charges, and gives any maximum of the density on a bond between two like atoms of a non-metal or metalloid to those atoms.", "Electrons between the atoms, as in an electride, count as an atom's unless the density has a maximum there.", "The values leave out spin–orbit coupling."], "values": {"mean_charges_e": {"Ba": 1.28, "Ag": -0.53, "Sn": -0.38}, "charges_of_unlike_sites_e": {"Sn1": -0.62, "Sn2": -0.14}, "mean_basin_volumes_Å3": {"Ba": 29.0, "Ag": 24.8, "Sn": 32.8}}, "structure": {"cell": {"a": 4.931, "b": 20.553, "c": 4.714}, "sites": [["Ba", "4c", 0, 0.1071, 0.25], ["Ag", "4c", 0, 0.3263, 0.25], ["Sn", "4c", 0, 0.4607, 0.25], ["Sn", "4c", 0, 0.7515, 0.25]], "relaxed_in": "r²SCAN", "starting_structure": "a guess, made by putting other elements into another crystal's structure, and relaxing or resizing it with learned potentials"}, "ground_state": {"method": "r²SCAN", "program": "our DFT code", "energy_above_hull_meV_per_atom": 3, "magnetic_order": "none"}, "run_times": {"this_property": ["Our DFT code, r²SCAN single point with Bader charges (8 atoms, 384 k-points): 26 s on 4 vCPUs (AMD EPYC)."]}}